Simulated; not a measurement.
{"reaction": "Ir(hfac)(CO)2 + SiH4 → IrH(SiH3)(hfac)(CO)2", "what": "Oxidative addition in the gas: the metal inserts into the Si–H bond of SiH4.", "abbreviations": {"hfac": "hexafluoroacetylacetonate, C5HO2F6"}, "about": "One reaction of two uncharged molecules in the gas. The first is a precursor for atomic layer or chemical vapour deposition, a fragment of one or the product of its earlier exchanges, and the other a co-reactant, etchant, by-product or radical that it may meet. Such reactions run where doses overlap, and are only analogues of those on a surface. The reaction was listed by rule, so the same pair may react faster in another way, and its molecules may never have been made. Each is taken as a monomer, though some, such as BH3 and many of Al's, dimerise. Formulas show which atoms are joined, and no multiple bonds.", "method": {"program": "PySCF 2.15.1, in Gaussian basis sets with density fitting. Elements beyond Kr have scalar-relativistic core potentials, and lighter ones no relativity.", "search": "The learned potential OrbMol-v2 searched each molecule's shapes, conformers and spins. It sought the path from random guesses with the bonds half made, and by drawing the free molecules together, and followed each saddle down on both sides. Isomers of one complex are taken to interconvert freely.", "structures": "The lowest few forms of each molecule and the lowest path's saddles were relaxed in ωB97X-D3(BJ), in def2-TZVP with def2-SVP on C and H. So were that path's intermediates, and the reactants' complex and the deepest one where the potential binds them by over 34 kJ/mol, in one whole spin. That functional also gave the harmonic vibrations (by finite differences), the dipoles, the Mayer bond orders and the Hirshfeld charges, whose free atoms are spherical, spin-restricted Hartree–Fock ones.", "energies": "Single points on those structures in def2-TZVPD, with no counterpoise correction. ωB97M-V is the main method, and each molecule has the spin that is lowest in it. Open shells are unrestricted, and so is a singlet saddle, pair's complex or molecule with a partly filled d shell, where ωB97X-D3(BJ) finds that lower. Those states were tested for stability only in that functional, from which the others start. The d⁰ molecules of Cr, Ru and Os were tested too, unless a doubt says otherwise, but are taken as open shells only where all four functionals prefer that by 8 kJ/mol or more, since exact exchange favours it. Other singlet molecules are restricted and untested. r²SCAN has no exact exchange, and usually puts barriers too low. Spin–orbit coupling is left out, but for the levels of free O, OH and halogen atoms, which are from separate first-order PBE0 runs in our DFT code.", "thermal_terms": "Ideal gases at 1 bar, of rigid rotors with unscaled harmonic vibrations, each in one conformer. The entropy of modes under about 100 cm⁻¹ is damped by Grimme's formula. All the methods share these terms.", "rates": "Transition-state theory from the free reactants over each saddle, with Eckart's tunnelling. That is in series with their meeting, as hard spheres 5 Å across, and with the products' parting, by detailed balance with such a meeting (or for a single product, with its falling apart at kT/h). They're forward rates, in the limit of high pressure, with any complex in a steady state. An error of 10 kJ/mol changes one eightfold at 300 °C. The shared entropies' error can be tenfold too, and isn't in the spread."}, "known_errors": ["Against measurements on small molecules, ωB97M-V missed three of our five marks. Its reaction enthalpies are off by 7 kJ/mol on average (8%) in 27 cases with no transition metal, which passed, and by 20 (24%) in 14 with one, which missed. Its 16 rates of abstraction are off threefold on average, which passed. Its 12 other rates are off twentyfold, and their changes between like cases by 106%, which missed. The worst are its only two of transition metals: Ti(NMe2)4 with NH3 is ten million times too slow, for no known reason, and Fe(CO)4 with H2, which changes spin, 20,000 times too fast. Its 20 activation energies are off by 7 kJ/mol (42%), which missed. In that order CCSD(T), which lacks that Ti case, is off by 6%, 16%, elevenfold, eightfold and 21%. Four more cases have no calculated rate. Nearly all the rates are of silanes and germanes, and none is of Mo, W, Ru, Rh or Ir, nor of an exchange between centres, a silylation, an addition to an oxo or a transfer of O.", "In 47 random cases with a rate, most of them small, a separate search from other random starts gave one over ten times higher in 1 (2%), by 300,000 times, and over ten times lower in 2.", "DFT refines only the potential's lowest saddle for a stage, unless that fails. "], "molecules": {"Ir(hfac)(CO)2": {"spin": "singlet", "charges_e": ["Ir +0.10"], "dipole_D": 0.32, "symmetry_number": 2}, "SiH4": {"spin": "singlet", "reacting_bonds": ["Si–H 1.48 Å, order 0.96"], "charges_e": ["Si +0.29"], "dipole_D": 0.0, "symmetry_number": 12}, "IrH(SiH3)(hfac)(CO)2": {"spin": "singlet", "reacting_bonds": ["Ir–Si 2.36 Å, order 0.94", "Ir–H 1.61 Å, order 0.82"], "charges_e": ["Ir +0.13"], "dipole_D": 1.55, "symmetry_number": 1}}, "the_parted_bond_in_the_product": "Si–H 2.65 Å, order 0.07", "reaction_enthalpy_at_298_K_kJ_mol": {"ωB97M-V": -43.9, "PW6B95-D3(BJ)": -25.0, "PBE0-D3(BJ)": -37.1, "r²SCAN-D4": -36.9, "range": "18.9 kJ/mol, 53% of their mean size", "signs": "agree"}, "of_which_zero_point_kJ_mol": 6.3, "reaction_entropy_at_298_K_J_mol_K": -124.7, "ωB97M-V_reaction_free_energy_at_1_bar_kJ_mol": {"100 °C": 3.3, "200 °C": 16.5, "300 °C": 29.7, "400 °C": 42.7}, "paths": [{"whole_spin": "singlet", "tries": 160, "path": "The lowest found. A lower one may exist.", "stages": [{"saddle_between": "the reactants' complex and the product, by descents in DFT", "imaginary_mode_cm-1": "165i", "enthalpy_over_the_free_reactants_at_298_K_kJ_mol": {"ωB97M-V": 49.1, "PW6B95-D3(BJ)": 54.3, "PBE0-D3(BJ)": 45.0, "r²SCAN-D4": 45.2, "range": "9.3 kJ/mol, 19% of their mean size", "signs": "agree"}, "of_which_zero_point_kJ_mol": 3.6, "entropy_at_298_K_J_mol_K": -138.5, "parting": ["Si–H 1.58 Å, order 0.72"], "forming": ["Ir–Si 2.64 Å, order 0.40", "Ir–H 1.90 Å, order 0.22"], "charge_on_the_first_reactants_atoms_e": -0.02, "structure_Å": "Ir 0.00 0.00 0.00; C -0.38 -0.04 -1.81; O -0.58 -0.08 -2.94; C -0.45 1.80 0.05; O -0.73 2.90 0.10; O 0.45 -2.02 -0.07; C 0.31 -2.85 0.88; C -0.22 -2.67 2.16; H -0.25 -3.54 2.82; C -0.78 -1.46 2.61; O -0.83 -0.36 2.02; C -1.46 -1.44 4.00; F -2.76 -1.12 3.87; F -0.87 -0.51 4.77; F -1.38 -2.62 4.64; C 0.82 -4.25 0.48; F 0.16 -4.69 -0.60; F 0.67 -5.16 1.45; F 2.13 -4.18 0.17; Si 2.59 0.47 0.19; H 2.54 1.85 -0.35; H 1.46 0.10 1.22; H 3.67 0.45 1.21; H 2.93 -0.54 -0.83"}]}], "rates": {"°C": [100, 200, 300, 400], "log10_rate_constant_cm3_per_molecule_and_s": {"ωB97M-V": [-20.6, -19.0, -18.0, -17.2], "PW6B95-D3(BJ)": [-21.3, -19.6, -18.4, -17.6], "PBE0-D3(BJ)": [-20.0, -18.6, -17.6, -16.9], "r²SCAN-D4": [-20.0, -18.6, -17.6, -16.9], "range": [1.3, 1.0, 0.8, 0.7]}, "ωB97M-V_log10_chance_per_collision": [-11.2, -9.7, -8.7, -7.9], "ωB97M-V_limited_at_300_°C_by": "a saddle", "ωB97M-V_tunnelling_factor_at_the_highest_saddle": [1.0, 1.0, 1.0, 1.0]}, "doubts": ["A single product has to lose its energy in collisions, so at a reactor's low pressure the rate can be far lower, or the product may fall apart in another way."], "run_times": ["search over shapes, conformers and spins, with the learned potential OrbMol-v2, 3 runs (5 to 24 atoms): 13 to 112 s each on 4 vCPUs (AMD EPYC, Intel Xeon).", "ωB97X-D3(BJ) relaxations and vibrations, and single points in four functionals, in PySCF, 2 runs (19 to 24 atoms): 2,594 to 5,934 s each on 32 vCPUs (AMD EPYC).", "ωB97X-D3(BJ) relaxations and vibrations, and single points in four functionals, in PySCF (5 atoms): 24 s on 4 vCPUs (AMD EPYC).", "search for a reaction's path, with the learned potential OrbMol-v2, 2 runs (24 atoms): 972 to 1,283 s each on 16 vCPUs (AMD EPYC).", "ωB97X-D3(BJ) saddle search and vibrations, and single points in four functionals, in PySCF (24 atoms): 12,435 s on 32 vCPUs (AMD EPYC)."]}